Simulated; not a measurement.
{"property": "segregation of a dopant, solute or vacancy to a planar fault", "host": "GaN", "host_structure": "wurtzite", "fault": "I2 stacking fault on (0 0 0 1)", "guest": "a vacancy of N, at a charge of +1", "series": ["Guests on sites of N at the I2 stacking fault on (0 0 0 1) in wurtzite GaN"], "definition": "A segregation energy is that of the cell with the guest at a site, less that with it at the reference, 12.6 Å from the fault's middle. A negative one means that the fault binds the guest. The cell has a uniform background of opposite charge, and no free carriers. The record is for this charge alone, which needn't be the stable one. The fault is polar: in r²SCAN an electron's potential energy steps by −0.191 eV across it, as the height rises towards the cation face. So a positive guest lies 0.191 eV higher anywhere above the fault, until free carriers screen the step. Its energies are shifted to count from the crystal on the other side, with the repeated cell's own field taken out. Every method takes r²SCAN's step, so they agree more than they otherwise would.", "method": "r²SCAN, with plane waves and PAW, in a fixed periodic cell of 240 sites, in which the faults lie 26 Å apart and the guest 11.0 Å from its images. The learned potential PET-MAD, which knows no charge, relaxed 18 starts, with the guest or its neighbours pushed off each site. r²SCAN relaxed every atom, from each ideal site, shaken and without symmetry. The plane waves faded out smoothly about a cutoff of 510 eV, with Gaussian smearing of 0.01 eV, and energies are taken to zero width. The k-mesh was 2×2×1, shifted off Γ. The DFT code's search for lower electronic states ran on each final structure, and included magnetic ones. HSE06 and PBEsol repeated the main sites as single points on r²SCAN's structures, at 480 and 480 eV. The structures were scaled by 1.000 for PBEsol, which brings the pure host to that functional's own volume. There is no spin–orbit coupling, and no vibration or temperature. Neighbours are listed out to 2.37 Å, or to 1.22 times the nearest one's distance if that is more.", "known_errors": "No segregation energy has been checked against a measurement. Wider or longer cells moved ten guests' energies by 0.003 eV (3%) on average, and at most by 0.019. A search with about three times the starts, and harder shakes, changed one of 32 cases drawn at random by over 0.01 eV: an interstitial H, by 0.08. None of those guests had a lone pair.", "segregation_energy_on_the_site_nearest_the_fault's_middle_eV": {"r2SCAN": 0.049, "HSE06": 0.044, "PBEsol": 0.054}, "agreement": "The methods agree on the sign. They span 0.01, or 20% of their mean size.", "lowest_site_near_the_fault": {"height_ang": -2.92, "segregation_energy_eV": {"r2SCAN": 0.017, "HSE06": 0.008, "PBEsol": 0.022}}, "sites": [{"height_ang": -0.32, "segregation_energy_eV": {"r2SCAN": 0.049, "HSE06": 0.044, "PBEsol": 0.054}, "r2SCAN": {"without_the_guest": {"stacking": "cubic", "neighbours_ang": "3 Ga at 1.947, 1 Ga at 1.954", "bader_charge_e": -1.66}, "neighbours_ang": "3 Ga at 1.958, 1 Ga at 2.020", "gap_on_a_mesh_that_misses_the_band_edges_eV": 2.71}}, {"height_ang": 2.27, "segregation_energy_eV": {"r2SCAN": 0.125, "HSE06": 0.132, "PBEsol": 0.124}, "r2SCAN": {"without_the_guest": {"stacking": "cubic", "neighbours_ang": "3 Ga at 1.947, 1 Ga at 1.954", "bader_charge_e": -1.66}, "neighbours_ang": "3 Ga at 1.957, 1 Ga at 2.012", "gap_on_a_mesh_that_misses_the_band_edges_eV": 2.67}}, {"height_ang": -2.92, "segregation_energy_eV": {"r2SCAN": 0.017, "HSE06": 0.008, "PBEsol": 0.022}, "r2SCAN": {"without_the_guest": {"stacking": "hexagonal", "neighbours_ang": "3 Ga at 1.946, 1 Ga at 1.952", "bader_charge_e": -1.66}, "neighbours_ang": "3 Ga at 1.957, 1 Ga at 1.999", "gap_on_a_mesh_that_misses_the_band_edges_eV": 2.79}}, {"height_ang": 4.87, "segregation_energy_eV": {"r2SCAN": 0.187}, "r2SCAN": {"without_the_guest": {"stacking": "hexagonal", "neighbours_ang": "3 Ga at 1.946, 1 Ga at 1.952", "bader_charge_e": -1.67}, "neighbours_ang": "3 Ga at 1.956, 1 Ga at 1.992", "gap_on_a_mesh_that_misses_the_band_edges_eV": 2.7}}, {"height_ang": -10.69, "segregation_energy_eV": {"r2SCAN": 0.0}, "r2SCAN": {"without_the_guest": {"stacking": "hexagonal", "neighbours_ang": "3 Ga at 1.946, 1 Ga at 1.952", "bader_charge_e": -1.67}, "neighbours_ang": "3 Ga at 1.956, 1 Ga at 2.002", "gap_on_a_mesh_that_misses_the_band_edges_eV": 2.85}}, {"height_ang": 12.64, "role": "the reference", "stands_at_eV": 0.191, "r2SCAN": {"without_the_guest": {"stacking": "hexagonal", "neighbours_ang": "3 Ga at 1.946, 1 Ga at 1.952", "bader_charge_e": -1.67}, "neighbours_ang": "3 Ga at 1.955, 1 Ga at 2.002", "gap_on_a_mesh_that_misses_the_band_edges_eV": 2.79}}], "clean_fault_r2SCAN": {"energy_mJ_per_m2": 52.3, "expansion_along_the_normal_ang": 0.009, "volume_for_each_site_ang3": 11.38}, "perfect_crystal_r2SCAN": {"space_group": "P6_3mc (186)", "unstrained_cell_to_which_the_indices_refer": {"a_ang": 3.184, "b_ang": 3.184, "c_ang": 5.184, "alpha": 90.0, "beta": 90.0, "gamma": 120.0}, "bulk_modulus_at_fixed_shape_and_sites_GPa": 197, "unstrained_gap_eV": 2.37}, "structures_r2SCAN": {"about": "The atoms are those nearest the guest, in Å from it, with z along the fault's normal.", "cell_ang": [[9.551, -5.514, 0.0], [0.0, 11.029, 0.0], [-1.592, -0.919, 25.93]], "at_a_height_of_-0.32_ang": ["Ga 1.600 0.924 0.647", "Ga 0.000 -1.847 0.647", "Ga -1.600 0.924 0.647", "Ga 0.000 0.000 -2.020", "N -1.580 0.913 2.579", "N 1.581 0.913 2.579", "N 0.000 -1.825 2.579", "N 3.165 -0.002 -0.006", "N -1.585 -2.740 -0.007", "N 1.585 -2.739 -0.006", "N -3.165 -0.003 -0.006", "N 1.580 2.743 -0.007", "N -1.580 2.743 -0.006", "N -1.589 -0.917 -2.582", "N 1.588 -0.917 -2.582", "N 0.000 1.835 -2.582"], "at_the_reference": ["Ga -0.001 -1.847 0.643", "Ga 1.599 0.924 0.643", "Ga -1.600 0.924 0.643", "Ga 0.000 0.000 -2.002", "N 0.000 -1.826 2.575", "N -1.582 0.913 2.575", "N 1.581 0.913 2.575", "N 1.588 0.917 -2.577", "N 0.000 -1.833 -2.577", "N -1.588 0.917 -2.577", "N 1.579 2.744 -0.007", "N 3.165 -0.004 -0.007", "N -1.587 -2.739 -0.008", "N 1.586 -2.739 -0.007", "N -3.166 -0.004 -0.007", "N -1.580 2.744 -0.007", "Ga 0.000 0.000 3.250"]}, "run_times": ["r²SCAN relaxation of the perfect crystal, in the DFT code (4 atoms): 12 s on 8 vCPUs (AMD EPYC).", "r²SCAN relaxation of a fault, with single points of it and of the perfect crystal, in the DFT code, 2 runs (20 to 40 atoms): 42 to 134 s each on 16 vCPUs (AMD EPYC).", "a search of a guest's sites and forms on the learned potential PET-MAD (240 atoms): 93 s on 16 vCPUs (AMD EPYC).", "r²SCAN runs of the wide cell without a guest, in the DFT code, 2 runs (240 atoms): 46 to 125 s each on 16 vCPUs (AMD EPYC, Intel Xeon).", "r²SCAN relaxation and single point of a guest at one site, in the DFT code, 6 runs (239 atoms): 385 to 991 s each on 16 vCPUs (AMD EPYC, Intel Xeon).", "HSE06 single points on r²SCAN's structures, in the DFT code (239 atoms): 3,040 s on 32 vCPUs (Intel Xeon).", "PBEsol search for the perfect crystal's volume, in the DFT code (4 atoms): 4 s on 8 vCPUs (AMD EPYC).", "PBEsol single points on r²SCAN's structures, in the DFT code, 4 runs (239 atoms): 225 to 348 s each on 16 vCPUs (Intel Xeon)."]}